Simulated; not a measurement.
{"material": "Pmmn CuTe(001) on Fm-3m HfO₂(111)", "family": "metals on semiconductors and insulators", "design": {"substrate": "HfO2 Fm-3m", "film": "CuTe", "fit": 1}, "method": "One abrupt interface between two stoichiometric slabs in vacuum, at 0 K, with the film strained to the substrate. Indices are on the axes of each space group's standard setting. Each crystal was relaxed beforehand in r²SCAN+rVV10 in VASP. The learned potential PET-MAD ranked its faces and endings, and with D3 chose the arrangement, and but for magnetic metals and some other magnets set the film's thinning and inner displacements and each slab's far face, which DFT holds as they are. r²SCAN+rVV10 in our DFT code (PAW, 480 eV, dipole correction) relaxed up to 6 Å on each side of the interface, and the same atoms of each slab alone, for up to three pairs of endings. The values are those of the pair with the highest work of separation less the cost of its two cuts, which is the potential's less what the bare slabs gain in DFT. Band edges are those of the unstrained bulk crystals in HSE06, plus any spin–orbit shift from r²SCAN in VASP, lined up by the atoms' potentials in each slab's middle, and followed to the interface along any field there.", "check_against_measurements": {"summary": "The barriers were compared with published measurements on 249 pairs, whatever face was measured and with a pair's two barriers related by its measured gap, and were 0.45 eV off for electrons and 0.53 for holes (root mean square), with the largest misses on wide gaps. Their differences between two substrates under one metal beat predicting none, though for electrons only narrowly without the gaps of over 5 eV, but those between two metals on one substrate didn't: they were 0.44 eV off against 0.38, though 70% of those measured at 0.2 eV or more had the right sign. The works were compared with those of 62 pairs, mostly from liquid drops on ceramics or glass and then raised by 28% (the median by which the solid metals' calculated surface energies exceed their liquids' measured surface tensions), and were 0.76 J/m² too high on average, most of all on nitrides, SiC and diamond, and their differences were worse than predicting none (1.04 against 0.54 J/m²). The dipole is unchecked. Where two metals' barriers were calculated to differ by 0.65 eV or more, the measured difference was typically a third of that, so a ranking of metals is the calculation's, and may not hold in real contacts. The 25 electron barriers that were calculated at 0.6 eV or less, with 1.5 eV or more for holes, were 0.5 eV too low on average. About a fifth of the library was added after this comparison: most of its magnets, ordered alloys and semimetals, every crystal of over 24 atoms, and those with Pr, Nd or a noble gas. Eleven electron barriers with those metals, seven of them Cr's, were then 0.77 eV off, or 0.43 without Cr on BN, which was 2.2 eV too low. Three more were stopped unfinished.", "properties": {"electron barrier": {"bar": "missed, with an error in a change of substrate of 0.63 eV, against a bar of 0.40 and 1.31 for predicting no change", "least_change_taken_as_resolved": "0.65 eV"}, "hole barrier": {"bar": "missed, with an error in a change of substrate of 0.80 eV, against a bar of 0.40 and 1.71 for predicting no change", "least_change_taken_as_resolved": "0.8 eV"}}, "failed": {"a barrier's change between two metals on one substrate": "an error of 0.44 eV, against a bar of 0.40 and 0.38 for predicting no change", "work of separation": "an error in a change of 1.04 J/m², against a bar of 0.45 and 0.54 for predicting no change"}}, "warnings": ["Nothing tests how far the two crystals would react in time, or whether this interface could be grown. Other faces, endings or oxygen contents can give very different values."], "caution": "Some of these results are doubtful; see the notes after them.", "substrate": {"formula": "HfO2", "space_group": "Fm-3m", "lattice_lengths_A": [5.038, 5.038, 5.038], "face": "(111)", "cells_in_the_ending": 1, "outer_planes_before_relaxing": "O, Hf at 0.7 Å, O at 1.5 Å, O at 2.9 Å", "on_the_relaxed_bare_face": "each element's outermost atom lies at a depth of 0.0 Å for O and 0.8 Å for Hf", "hse06_gap_eV": 5.43, "r2scan_rvv10_gap_without_spin_orbit_coupling_eV": 4.29, "spin_orbit_coupling_included": true, "bare_ionisation_energy_eV": 7.87, "bare_electron_affinity_eV": 2.43}, "film": {"formula": "CuTe", "space_group": "Pmmn", "lattice_lengths_A": [3.195, 3.984, 7.101], "face": "(001)", "cells_in_the_ending": 1, "outer_planes_before_relaxing": "Te, Cu at 1.7 Å, Cu at 2.2 Å", "on_the_relaxed_bare_face": "each element's outermost atom lies at a depth of 0.0 Å for Te and 1.6 Å for Cu", "note": "The lattice lengths are the unstrained crystal's, and the bare levels the strained film's.", "bare_work_function_eV": 4.65}, "fit": "6 cells of CuTe(001) on 7 of HfO₂(111), with [100] along [1-21], in 76.9 Å² and 195 atoms; the film is strained by +4.3% and −3.4% in the plane and −0.9% along its normal", "values": {"electron_barrier_eV": 2.41, "hole_barrier_eV": 3.02, "work_of_separation_J_per_m2": 0.36, "shortest_distance_across_A": 3.3, "interface_dipole_eV": -0.2}, "standard_errors": {}, "definitions": {"electron_barrier_eV": "The substrate's conduction edge less the Fermi level.", "hole_barrier_eV": "The Fermi level less the substrate's valence edge.", "work_of_separation_J_per_m2": "The energy to part the interface into two relaxed slabs, with the film still strained.", "shortest_distance_across_A": "The shortest distance between an atom of the substrate and one of the film.", "interface_dipole_eV": "How far joining raises the film's levels against the substrate's, from where a common vacuum level puts them."}, "search": ["the learned potential PET-MAD, with D3's dispersion, relaxed 32 placings, and has a work of separation of 0.38 J/m² for this one", "HfO₂ ends, before relaxing and in one cell of its face, in O, Hf at 0.7 Å, O at 1.5 Å, O at 2.9 Å", "CuTe ends, before relaxing and in one cell of its face, in Te, Cu at 1.7 Å, Cu at 2.2 Å"], "other_endings": [], "bonding": "shortest distance across 3.30 Å (Te–O, the film's atom first); contacts within 1.17 times their covalent radii and 0.7 Å of both atoms' shortest: none", "structure": {"cell_A": [[0.0, 6.17, 0.0], [-12.468, -3.085, 0.0], [0.0, 0.0, 46.08]], "symbols": "O Hf O O Hf O O Hf O O Hf O O Hf O O Hf O O Hf O O Hf O O Hf O O Hf O O Hf O O Hf O O Hf O O Hf O O Hf O O Hf O O Hf O O Hf O O Hf O O Hf O O Hf O O Hf O O Hf O O Hf O O Hf O O Hf O O Hf O O Hf O O Hf O O Hf O O Hf O O Hf O O Hf O O Hf O O Hf O O Hf O O Hf O O Hf O O Hf O O Hf O O Hf O O Hf O O Hf O O Hf O O Hf O O Hf O O Hf O O Hf O O Hf O Te Cu Cu Te Te Cu Cu Te Te Cu Cu Te Te Cu Cu Te Te Cu Cu Te Te Cu Cu Te Te Cu Cu Te Te Cu Cu Te Te Cu Cu Te Te Cu Cu Te Te Cu Cu Te Te Cu Cu Te", "substrate_atoms": 147, "positions_from_the_learned_potential_A": [[-10.69, 2.06, 6.76], [-10.69, -0.01, 7.55], [-8.9, 1.03, 8.29], [-10.69, -0.0, 9.69], [-8.91, 1.03, 10.43], [-10.69, 2.06, 11.16], [-8.91, 1.03, 12.63], [-10.69, 2.06, 13.35], [-10.69, 0.0, 14.08], [-10.69, 2.06, 15.53], [-10.69, -0.0, 16.26], [-8.91, 1.03, 16.99], [-10.69, -0.0, 18.44], [-8.91, 1.03, 19.17], [-10.69, 2.06, 19.9], [-8.9, 1.02, 21.37], [-10.69, 2.06, 22.09], [-10.68, 0.02, 22.85], [-10.69, 2.09, 24.26], [-10.69, -0.01, 24.96], [-8.92, 1.01, 25.74], [-7.12, 2.06, 6.76], [-7.13, -0.01, 7.55], [-5.34, 1.03, 8.29], [-7.12, -0.0, 9.69], [-5.35, 1.03, 10.43], [-7.12, 2.06, 11.16], [-5.34, 1.03, 12.63], [-7.12, 2.06, 13.35], [-7.12, 0.0, 14.08], [-7.12, 2.06, 15.53], [-7.12, 0.0, 16.26], [-5.34, 1.03, 16.99], [-7.12, 0.0, 18.44], [-5.34, 1.03, 19.17], [-7.12, 2.06, 19.9], [-5.34, 1.03, 21.37], [-7.13, 2.06, 22.08], [-7.12, 0.0, 22.84], [-7.14, 2.07, 24.24], [-7.12, -0.0, 24.96], [-5.38, 1.04, 25.77], [-8.9, -1.03, 6.76], [-8.91, 3.08, 7.55], [-7.12, 4.11, 8.29], [-8.91, 3.08, 9.69], [-7.13, 4.11, 10.43], [-8.91, -1.03, 11.16], [-7.12, 4.11, 12.63], [-8.91, -1.03, 13.35], [-8.91, 3.09, 14.08], [-8.91, -1.03, 15.53], [-8.91, 3.09, 16.26], [-7.12, 4.11, 16.99], [-8.91, 3.09, 18.44], [-7.12, 4.11, 19.17], [-8.91, -1.03, 19.9], [-7.13, 4.12, 21.37], [-8.9, -1.03, 22.08], [-8.91, 3.08, 22.82], [-8.9, -1.05, 24.23], [-8.92, 3.09, 24.96], [-7.1, 4.13, 25.77], [-3.56, 2.06, 6.76], [-3.57, -0.01, 7.55], [-1.78, 1.03, 8.29], [-3.56, -0.0, 9.69], [-1.79, 1.03, 10.43], [-3.56, 2.06, 11.16], [-1.78, 1.03, 12.63], [-3.56, 2.06, 13.35], [-3.56, 0.0, 14.08], [-3.56, 2.06, 15.53], [-3.56, 0.0, 16.26], [-1.78, 1.03, 16.99], [-3.56, 0.0, 18.44], [-1.78, 1.03, 19.17], [-3.56, 2.06, 19.9], [-1.78, 1.04, 21.37], [-3.57, 2.06, 22.08], [-3.56, -0.01, 22.82], [-3.58, 2.04, 24.24], [-3.55, -0.0, 24.95], [-1.79, 1.06, 25.79], [-5.34, -1.03, 6.76], [-5.35, 3.08, 7.55], [-3.56, 4.11, 8.29], [-5.34, 3.08, 9.69], [-3.57, 4.11, 10.43], [-5.34, -1.03, 11.16], [-3.56, 4.11, 12.63], [-5.34, -1.03, 13.35], [-5.34, 3.09, 14.08], [-5.34, -1.03, 15.53], [-5.34, 3.09, 16.26], [-3.56, 4.11, 16.99], [-5.34, 3.09, 18.44], [-3.56, 4.11, 19.17], [-5.34, -1.03, 19.9], [-3.56, 4.11, 21.36], [-5.34, -1.03, 22.09], [-5.35, 3.09, 22.84], [-5.33, -1.02, 24.25], [-5.36, 3.08, 24.96], [-3.54, 4.1, 25.75], [-12.47, -1.03, 6.76], [-0.0, 6.16, 7.55], [-10.69, -2.06, 8.29], [-12.47, 3.08, 9.69], [-10.69, -2.06, 10.43], [-0.0, 2.06, 11.16], [-10.69, -2.06, 12.63], [0.0, 2.06, 13.35], [-0.0, 0.0, 14.08], [0.0, 2.06, 15.53], [-0.0, 0.0, 16.26], [-10.69, -2.06, 16.99], [-0.0, 0.0, 18.44], [-10.69, -2.06, 19.17], [0.0, 2.06, 19.9], [-10.69, -2.04, 21.37], [-0.0, 2.06, 22.08], [-12.47, 3.07, 22.82], [-12.47, -1.06, 24.23], [-12.47, -3.07, 24.96], [-10.68, -2.03, 25.79], [-1.78, 5.14, 6.76], [-1.78, 3.08, 7.55], [-12.47, 1.03, 8.29], [-1.78, 3.08, 9.69], [-0.01, 4.11, 10.43], [-1.78, 5.14, 11.16], [-0.0, 4.11, 12.63], [-1.78, 5.14, 13.35], [-1.78, 3.09, 14.08], [-1.78, 5.14, 15.53], [-1.78, 3.09, 16.26], [-0.0, 4.11, 16.99], [-1.78, 3.09, 18.44], [0.0, 4.11, 19.17], [-1.78, 5.14, 19.9], [-0.0, 4.1, 21.36], [-1.78, 5.14, 22.09], [-1.79, 3.1, 22.85], [-1.77, 5.18, 24.25], [-1.79, 3.08, 24.97], [-0.0, 4.09, 25.74], [-10.5, -1.89, 39.32], [-8.41, -1.88, 37.74], [-10.48, -0.33, 37.09], [-8.41, -0.34, 35.51], [-10.5, -1.89, 32.46], [-8.42, -1.81, 30.88], [-10.48, -0.3, 30.21], [-8.38, -0.35, 28.64], [-6.34, 4.28, 39.32], [-4.26, 4.29, 37.74], [-6.33, -0.33, 37.09], [-4.26, -0.34, 35.51], [-6.34, 4.28, 32.48], [-4.26, 4.25, 30.9], [-6.31, -0.36, 30.24], [-4.21, -0.33, 28.69], [-2.18, 4.28, 39.32], [-0.1, 4.29, 37.74], [-2.17, -0.33, 37.09], [-0.1, 5.83, 35.51], [-2.18, 4.29, 32.5], [-0.09, 4.19, 30.91], [-2.16, -0.41, 30.27], [-0.09, 5.84, 28.7], [-10.5, 1.2, 39.32], [-8.41, 1.2, 37.74], [-10.48, 2.75, 37.09], [-8.41, 2.74, 35.51], [-10.48, 1.2, 32.49], [-8.4, 1.13, 30.89], [-10.5, 2.7, 30.28], [-8.45, 2.75, 28.7], [-6.34, 1.2, 39.32], [-4.26, 1.2, 37.74], [-6.33, 2.75, 37.09], [-4.26, 2.74, 35.51], [-6.33, 1.2, 32.47], [-4.25, 1.24, 30.88], [-6.36, 2.77, 30.25], [-4.3, 2.74, 28.65], [-2.18, 1.2, 39.32], [-0.1, 1.2, 37.74], [-2.17, 2.75, 37.09], [-0.1, 2.74, 35.51], [-2.18, 1.19, 32.45], [-0.1, 1.29, 30.87], [-2.19, 2.81, 30.22], [-0.12, 2.73, 28.63]], "relaxed_positions_A": [[-10.69, 2.06, 6.76], [-10.69, -0.01, 7.55], [-8.9, 1.03, 8.29], [-10.69, -0.0, 9.69], [-8.91, 1.03, 10.43], [-10.69, 2.06, 11.16], [-8.91, 1.03, 12.63], [-10.69, 2.06, 13.35], [-10.69, 0.0, 14.08], [-10.69, 2.06, 15.53], [-10.69, 0.0, 16.26], [-8.91, 1.03, 16.99], [-10.69, 0.0, 18.44], [-8.91, 1.03, 19.17], [-10.69, 2.06, 19.9], [-8.9, 1.02, 21.36], [-10.69, 2.06, 22.1], [-10.69, 0.02, 22.86], [-10.69, 2.11, 24.26], [-10.68, -0.01, 24.97], [-8.92, 1.01, 25.72], [-7.12, 2.06, 6.76], [-7.13, -0.01, 7.55], [-5.34, 1.03, 8.29], [-7.12, -0.0, 9.69], [-5.35, 1.03, 10.43], [-7.12, 2.06, 11.16], [-5.34, 1.03, 12.63], [-7.12, 2.06, 13.35], [-7.12, 0.0, 14.08], [-7.12, 2.06, 15.53], [-7.12, 0.0, 16.26], [-5.34, 1.03, 16.99], [-7.12, 0.0, 18.44], [-5.34, 1.03, 19.17], [-7.12, 2.06, 19.9], [-5.34, 1.03, 21.37], [-7.13, 2.06, 22.1], [-7.12, 0.01, 22.85], [-7.14, 2.08, 24.25], [-7.11, -0.0, 24.97], [-5.37, 1.04, 25.76], [-8.9, -1.03, 6.76], [-8.91, 3.08, 7.55], [-7.12, 4.11, 8.29], [-8.91, 3.08, 9.69], [-7.13, 4.11, 10.43], [-8.91, -1.03, 11.16], [-7.12, 4.11, 12.63], [-8.91, -1.03, 13.35], [-8.91, 3.09, 14.08], [-8.91, -1.03, 15.53], [-8.91, 3.09, 16.26], [-7.12, 4.11, 16.99], [-8.91, 3.09, 18.44], [-7.12, 4.11, 19.17], [-8.91, -1.03, 19.9], [-7.13, 4.12, 21.37], [-8.9, -1.03, 22.09], [-8.91, 3.07, 22.82], [-8.9, -1.06, 24.23], [-8.91, 3.09, 24.97], [-7.1, 4.13, 25.77], [-3.56, 2.06, 6.76], [-3.57, -0.01, 7.55], [-1.78, 1.03, 8.29], [-3.56, -0.0, 9.69], [-1.79, 1.03, 10.43], [-3.56, 2.06, 11.16], [-1.78, 1.03, 12.63], [-3.56, 2.06, 13.35], [-3.56, 0.0, 14.08], [-3.56, 2.06, 15.53], [-3.56, 0.0, 16.26], [-1.78, 1.03, 16.99], [-3.56, 0.0, 18.44], [-1.78, 1.03, 19.17], [-3.56, 2.06, 19.9], [-1.78, 1.04, 21.38], [-3.57, 2.06, 22.09], [-3.56, -0.01, 22.82], [-3.57, 2.04, 24.23], [-3.55, 0.0, 24.97], [-1.8, 1.07, 25.78], [-5.34, -1.03, 6.76], [-5.35, 3.08, 7.55], [-3.56, 4.11, 8.29], [-5.34, 3.08, 9.69], [-3.57, 4.11, 10.43], [-5.34, -1.03, 11.16], [-3.56, 4.11, 12.63], [-5.34, -1.03, 13.35], [-5.34, 3.09, 14.08], [-5.34, -1.03, 15.53], [-5.34, 3.09, 16.26], [-3.56, 4.11, 16.99], [-5.34, 3.09, 18.44], [-3.56, 4.11, 19.17], [-5.34, -1.03, 19.9], [-3.56, 4.11, 21.36], [-5.34, -1.03, 22.1], [-5.35, 3.09, 22.84], [-5.33, -1.02, 24.24], [-5.36, 3.08, 24.97], [-3.54, 4.1, 25.73], [-12.47, -1.03, 6.76], [-0.0, 6.16, 7.55], [-10.69, -2.06, 8.29], [-12.47, 3.08, 9.69], [-10.69, -2.06, 10.43], [-0.0, 2.06, 11.16], [-10.69, -2.06, 12.63], [0.0, 2.06, 13.35], [0.0, 0.0, 14.08], [0.0, 2.06, 15.53], [0.0, 0.0, 16.26], [-10.69, -2.06, 16.99], [0.0, 0.0, 18.44], [-10.69, -2.06, 19.17], [0.0, 2.06, 19.9], [-10.69, -2.04, 21.38], [-0.0, 2.06, 22.09], [-12.47, 3.06, 22.81], [-12.47, -1.07, 24.22], [-12.47, -3.08, 24.96], [-10.68, -2.02, 25.79], [-1.78, 5.14, 6.76], [-1.78, 3.08, 7.55], [-12.47, 1.03, 8.29], [-1.78, 3.08, 9.69], [-0.01, 4.11, 10.43], [-1.78, 5.14, 11.16], [0.0, 4.11, 12.63], [-1.78, 5.14, 13.35], [-1.78, 3.09, 14.08], [-1.78, 5.14, 15.53], [-1.78, 3.09, 16.26], [0.0, 4.11, 16.99], [-1.78, 3.09, 18.44], [0.0, 4.11, 19.17], [-1.78, 5.14, 19.9], [-0.0, 4.1, 21.36], [-1.78, 5.14, 22.1], [-1.78, 3.11, 22.86], [-1.77, 5.19, 24.25], [-1.79, 3.08, 24.97], [0.0, 4.09, 25.71], [-10.49, -1.9, 39.5], [-8.41, -1.9, 37.91], [-10.48, -0.35, 37.27], [-8.41, -0.36, 35.69], [-10.49, -1.91, 32.5], [-8.41, -1.87, 30.93], [-10.48, -0.33, 30.3], [-8.39, -0.37, 28.72], [-6.34, 4.27, 39.5], [-4.25, 4.27, 37.91], [-6.32, -0.35, 37.27], [-4.25, -0.36, 35.69], [-6.33, 4.26, 32.52], [-4.26, 4.24, 30.94], [-6.32, -0.37, 30.3], [-4.24, -0.36, 28.73], [-2.18, 4.27, 39.5], [-0.1, 4.27, 37.91], [-2.17, -0.35, 37.27], [-0.1, 5.81, 35.69], [-2.18, 4.27, 32.53], [-0.1, 4.22, 30.95], [-2.17, -0.4, 30.31], [-0.09, 5.82, 28.74], [-10.49, 1.18, 39.5], [-8.41, 1.19, 37.91], [-10.48, 2.74, 37.27], [-8.41, 2.72, 35.69], [-10.49, 1.19, 32.53], [-8.41, 1.15, 30.94], [-10.49, 2.69, 30.31], [-8.42, 2.73, 28.73], [-6.34, 1.18, 39.5], [-4.25, 1.19, 37.91], [-6.32, 2.74, 37.27], [-4.25, 2.72, 35.69], [-6.33, 1.18, 32.52], [-4.25, 1.2, 30.93], [-6.34, 2.73, 30.3], [-4.27, 2.71, 28.72], [-2.18, 1.18, 39.5], [-0.1, 1.19, 37.91], [-2.17, 2.74, 37.27], [-0.1, 2.72, 35.69], [-2.18, 1.17, 32.5], [-0.1, 1.23, 30.93], [-2.18, 2.76, 30.3], [-0.1, 2.71, 28.71]], "largest_force_eV_per_A": 0.079}, "notes_on_the_results": {"known_limit": "Against measurements of liquid metals on crystals with a gap, this method's works of separation did worse than predicting no change. They are those of ideal, clean faces, and can be many times the measured ones, above all on diamond, SiC and nitrides. Our DFT code often warns that a k-mesh, which is shifted off Γ, lacks the crystal's symmetry. For 107 bulk crystals with that warning, the HSE06 gaps were within 0.1 eV of VASP's. Its effect on the slabs is untested. "}, "run_times": ["structure search with the learned potential PET-MAD and D3 (195 atoms): 321 s on 16 vCPUs (Intel Xeon).", "r²SCAN+rVV10 potentials and edges of a bulk crystal in our DFT code (3 atoms): 7 s on 16 vCPUs (Intel Xeon).", "HSE06 band edges of a bulk crystal in our DFT code (3 atoms): 8 s on 16 vCPUs (Intel Xeon).", "r²SCAN+rVV10 relaxation of a slab in our DFT code, 3 runs (48 to 195 atoms): 63 to 2,343 s each on 16 vCPUs (AMD EPYC, Intel Xeon).", "r²SCAN+rVV10 single point of a slab in our DFT code (195 atoms): 843 s on 60 vCPUs (AMD EPYC).", "r²SCAN+rVV10 single point of a slab in our DFT code, 2 runs (48 to 147 atoms): 131 to 384 s each on 16 vCPUs (AMD EPYC, Intel Xeon)."]}